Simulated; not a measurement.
{"subject": "Diffusion of H along the Σ5 (310)[001] symmetric tilt boundary of Al (fcc)", "series": ["Solutes and the host's own atoms diffusing along the Σ5 (310)[001] symmetric tilt boundary of Al (fcc), in which the moving element changes", "Diffusion of H along grain boundaries of Al (fcc), in which the boundary changes", "Diffusion of H along the Σ5 (310)[001] symmetric tilt boundary of metals, in which the host changes"], "method": "Plane-wave PAW r²SCAN, at a cutoff of 510 eV, with no spin–orbit coupling, zero-point energy, tunnelling or entropy. The periodic cell has 176 sites and one defect, 10.2 Å from its images. Its size is fixed, as are the atoms at its second boundary, 14.3 Å away. The perfect crystal's cell has 108 sites, and meshes that are about as dense. A learned potential proposed the defect's forms and the hops between them, some of several atoms at once, within about 4.5 Å of the boundary. An optimiser of ours then relaxed on r²SCAN's forces the forms that might be lowest, and the forms and saddles of the lowest routes, aiming at 0.03 eV/Å, on 4 k-points and with a Gaussian smearing of 0.25 eV. Those runs had no spin. Hops in which atoms pass from site to site in a ring round the cell were left out. Each relaxed hop was traced from end to end, in steps that move no atom by more than about 0.7 Å, so a short one may have no points but its ends and its top. No frequencies were calculated. Each energy is a single point on 19 k-points, with a search for lower electronic states, extrapolated from a smearing of 0.15 eV. There the program solves a few k-points and interpolates to the rest, and the search's trials take a coarser mesh. The other methods are such single points on r²SCAN's deciding structures, on 19 k-points, scaled to their own volume of Al: PBEsol (480 eV, lengths × 1.0048) and RPBE (480 eV, lengths × 1.0177). Lengths, charges and moments are r²SCAN's. A route is a chain of hops that carries H on without end, at least partly along the named direction, and its migration barrier is its highest point over that defect's lowest form. Each activation energy counts from the lowest state in its own cell, so where the boundary binds the mover it can have a higher one than the crystal and still carry more. An activation energy adds the cost of forming that defect from the lowest state of H in the same cell, with the host's atoms taken from or given to the perfect crystal. H was made to travel only as an interstitial.", "known_errors": "In random cases without a gap, a second search, twice as hard and on another potential, changed the easiest direction's value by 0.03 eV on average (2% of the mean value), and by over 0.1 eV in 4 of 32, and the other direction's by 0.02 eV on average (1% of the mean value), and by over 0.1 eV in 3 of 32. In tests, mostly of metals' grain boundaries, a new search in a cell of about twice the area changed the easiest direction's value by 0.15 eV on average (8% of the mean value), and by over 0.1 eV in 7 of 12, and the other direction's by 0.13 eV on average (6% of the mean value), and by over 0.1 eV in 3 of 11. One ordered boundary or interface at 0 K isn't a real one, which is more disordered and has many routes.", "lab_check": "This sort missed its lab check, of activation energies in metals. Differences between guests in one metal were off by 0.41 eV, or 148% of their measured size. Differences between metals' self-diffusion were off by 0.50 eV, or 54% of their measured size. Most guests' measurements are of the triple product, which includes segregation, and were compared with the route's top over the guest in the perfect crystal. The median of three of our higher-energy boundaries stood for a polycrystal. Each was taken in its easiest direction, though a real polycrystal needs the harder ones too.", "clean_boundary": {"method": "r²SCAN", "crystal": "fcc", "sigma": 5, "disorientation_deg": 36.87, "energy_J_m2": 0.631, "excess_volume_A": 0.43, "work_of_separation_J_m2": 1.7, "roomiest_hole_radius_A": 2.3, "roomiest_hole_radius_in_the_bulk_A": 2.0, "repeat_in_coincidence_cells": 1, "found_by": "A search of 11,416 trials on interatomic potentials, ranked by the learned PET-MAD, varied the grains' slide, the boundary's number of atoms and its repeat, at the crystal's composition. r²SCAN relaxed the lowest candidates, and this is the lowest of those that ended soundly, or the simplest that ties with it."}, "in_the_perfect_crystal": [{"defect": "H on a site", "searched": {"PET-MAD": {"starts": 5, "forms": 1}, "r²SCAN": {"forms": 1}}, "forms": [{"form": "A", "H": {"neighbours_A": {"Al": [1.84, 1.84, 1.84]}, "next_atom_beyond_those_A": 3.19, "Voronoi_volume_A3": 13.8, "from_the_nearest_Al_site_A": 1.54}, "over_the_lowest_form_eV": {"r²SCAN": 0.0}}], "lowest_form_over_the_lowest_state_of_H_here_eV": {"r²SCAN": 0.32, "PBEsol": 0.42, "RPBE": 0.3}}, {"defect": "H as an interstitial", "searched": {"PET-MAD": {"starts": 23, "forms": 2, "paths": 7}, "r²SCAN": {"forms": 2, "paths": 2, "further_tops_looked_at": 1}}, "forms": [{"form": "A", "H": {"neighbours_A": {"Al": [1.84, 1.85, 1.85, 1.85]}, "next_atom_beyond_those_A": 3.3, "Voronoi_volume_A3": 9.8}, "over_the_lowest_form_eV": {"r²SCAN": 0.0}}], "lowest_form_over_the_lowest_state_of_H_here_eV": {"r²SCAN": 0.0, "PBEsol": 0.0, "RPBE": 0.0}, "main_hops": [{"hop": 1, "between_forms": ["A", "A"], "atoms_that_move_A": [["H", 1.99]], "H_at_the_top": {"neighbours_A": {"Al": [1.78, 1.78, 1.78]}, "next_atom_beyond_those_A": 2.59, "Voronoi_volume_A3": 9.3}, "top_over_its_two_ends_eV": {"r²SCAN": [0.21, 0.21]}, "top_over_the_lowest_form_eV": {"r²SCAN": 0.21}}], "lowest_route_in_any_direction": {"hops_in_a_repeat": 2, "repeat_A": 2.83, "highest_hop": 1, "migration_barrier_eV": {"r²SCAN": 0.21, "PBEsol": 0.17, "RPBE": 0.18}}}], "at_the_boundary": [{"defect": "H on a site", "searched": {"PET-MAD": {"starts": 24, "forms": 9}, "r²SCAN": {"forms": 3}}, "forms": [{"form": "A", "H": {"height_A": 0.3, "neighbours_A": {"Al": [1.74, 1.76]}, "next_atom_beyond_those_A": 2.88, "Voronoi_volume_A3": 15.5, "from_the_nearest_Al_site_A": 1.47}, "over_the_lowest_form_eV": {"r²SCAN": 0.0}}, {"form": "B", "H": {"height_A": 0.0, "neighbours_A": {"Al": [1.75, 1.75]}, "next_atom_beyond_those_A": 3.22, "Voronoi_volume_A3": 18.2, "from_the_nearest_Al_site_A": 1.51}, "over_the_lowest_form_eV": {"r²SCAN": 0.08}}, {"form": "C", "H": {"height_A": 2.21, "neighbours_A": {"Al": [1.83, 1.84, 1.86]}, "next_atom_beyond_those_A": 3.03, "Voronoi_volume_A3": 13.6, "from_the_nearest_Al_site_A": 1.46}, "over_the_lowest_form_eV": {"r²SCAN": 0.15}}], "lowest_form_over_the_lowest_state_of_H_here_eV": {"r²SCAN": 0.36, "PBEsol": 0.44, "RPBE": 0.35}}, {"defect": "H as an interstitial", "searched": {"PET-MAD": {"starts": 69, "forms": 16, "paths": 376}, "r²SCAN": {"forms": 5, "paths": 8, "further_tops_looked_at": 41}}, "forms": [{"form": "A", "H": {"height_A": 0.01, "neighbours_A": {"Al": [1.79, 1.85, 1.85]}, "next_atom_beyond_those_A": 3.17, "Voronoi_volume_A3": 12.7}, "over_the_lowest_form_eV": {"r²SCAN": 0.0}}, {"form": "B", "H": {"height_A": 1.42, "neighbours_A": {"Al": [1.88, 1.99, 2.0, 2.0]}, "next_atom_beyond_those_A": 3.07, "Voronoi_volume_A3": 11.5}, "over_the_lowest_form_eV": {"r²SCAN": 0.11}}, {"form": "C", "H": {"height_A": 0.74, "neighbours_A": {"Al": [1.8, 1.87, 1.97]}, "next_atom_beyond_those_A": 2.59, "Voronoi_volume_A3": 11.6}, "over_the_lowest_form_eV": {"r²SCAN": 0.14}}, {"form": "D", "H": {"height_A": 0.01, "neighbours_A": {"Al": [1.89, 1.89, 1.9]}, "next_atom_beyond_those_A": 2.35, "Voronoi_volume_A3": 11.2}, "over_the_lowest_form_eV": {"r²SCAN": 0.15}}, {"form": "E", "H": {"height_A": 0.52, "neighbours_A": {"Al": [1.77, 1.85, 1.93]}, "next_atom_beyond_those_A": 2.55, "Voronoi_volume_A3": 11.3}, "over_the_lowest_form_eV": {"r²SCAN": 0.17}}], "lowest_form_over_the_lowest_state_of_H_here_eV": {"r²SCAN": 0.0, "PBEsol": 0.0, "RPBE": 0.0}, "main_hops": [{"hop": 1, "between_forms": ["A", "B"], "atoms_that_move_A": [["H", 1.65]], "H_at_the_top": {"height_A": 0.77, "neighbours_A": {"Al": [1.73, 1.84]}, "next_atom_beyond_those_A": 2.38, "Voronoi_volume_A3": 13.2}, "top_over_its_two_ends_eV": {"r²SCAN": [0.16, 0.05]}, "top_over_the_lowest_form_eV": {"r²SCAN": 0.16}}, {"hop": 2, "between_forms": ["A", "A"], "atoms_that_move_A": [["H", 1.78]], "H_at_the_top": {"height_A": 0.83, "neighbours_A": {"Al": [1.77, 2.06, 2.12, 2.29]}, "next_atom_beyond_those_A": 2.77, "Voronoi_volume_A3": 12.4}, "top_over_its_two_ends_eV": {"r²SCAN": [0.16, 0.16]}, "top_over_the_lowest_form_eV": {"r²SCAN": 0.16}}, {"hop": 3, "between_forms": ["A", "C"], "atoms_that_move_A": [["H", 1.96]], "H_at_the_top": {"height_A": 0.85, "neighbours_A": {"Al": [1.81, 1.96, 2.05, 2.26]}, "next_atom_beyond_those_A": 2.83, "Voronoi_volume_A3": 11.6}, "top_over_its_two_ends_eV": {"r²SCAN": [0.17, 0.03]}, "top_over_the_lowest_form_eV": {"r²SCAN": 0.17}}, {"hop": 4, "between_forms": ["D", "E"], "atoms_that_move_A": [["H", 0.92]], "H_at_the_top": {"height_A": 0.32, "neighbours_A": {"Al": [1.78, 1.83]}, "next_atom_beyond_those_A": 2.23, "Voronoi_volume_A3": 11.3}, "top_over_its_two_ends_eV": {"r²SCAN": [0.03, 0.01]}, "top_over_the_lowest_form_eV": {"r²SCAN": 0.18}}, {"hop": 5, "between_forms": ["A", "E"], "atoms_that_move_A": [["H", 1.86]], "H_at_the_top": {"height_A": 0.69, "neighbours_A": {"Al": [1.76, 1.83]}, "next_atom_beyond_those_A": 2.57, "Voronoi_volume_A3": 11.5}, "top_over_its_two_ends_eV": {"r²SCAN": [0.28, 0.1]}, "top_over_the_lowest_form_eV": {"r²SCAN": 0.28}}, {"hop": 6, "between_forms": ["C", "C"], "atoms_that_move_A": [["H", 1.88]], "H_at_the_top": {"height_A": 0.56, "neighbours_A": {"Al": [1.86, 1.93, 2.19, 2.19, 2.22]}, "next_atom_beyond_those_A": 2.84, "Voronoi_volume_A3": 10.3}, "top_over_its_two_ends_eV": {"r²SCAN": [0.14, 0.14]}, "top_over_the_lowest_form_eV": {"r²SCAN": 0.28}}, {"hop": 7, "between_forms": ["B", "D"], "atoms_that_move_A": [["H", 3.66]], "H_at_the_top": {"height_A": 0.39, "neighbours_A": {"Al": [1.9, 1.9, 2.03, 2.06]}, "next_atom_beyond_those_A": 2.5, "Voronoi_volume_A3": 10.7}, "top_over_its_two_ends_eV": {"r²SCAN": [0.22, 0.18]}, "top_over_the_lowest_form_eV": {"r²SCAN": 0.33}}], "lowest_route_along_[001]": {"hops_in_a_repeat": 4, "repeat_A": {"[001]": 4.0, "[1-30]": 0.0}, "highest_hop": 6, "migration_barrier_eV": {"r²SCAN": 0.28, "PBEsol": 0.17, "RPBE": 0.22}}, "lowest_route_along_[1-30]": {"hops_in_a_repeat": 5, "repeat_A": {"[001]": 0.0, "[1-30]": 6.32}, "highest_hop": 7, "migration_barrier_eV": {"r²SCAN": 0.33, "PBEsol": 0.23, "RPBE": 0.27}}}], "result": {"in the perfect crystal": {"carried_in_r²SCAN_by": "H as an interstitial", "activation_energy_eV": {"r²SCAN": 0.21, "PBEsol": 0.17, "RPBE": 0.18}}, "along [001]": {"carried_in_r²SCAN_by": "H as an interstitial", "activation_energy_eV": {"r²SCAN": 0.28, "PBEsol": 0.17, "RPBE": 0.22}}, "along [1-30]": {"carried_in_r²SCAN_by": "H as an interstitial", "activation_energy_eV": {"r²SCAN": 0.33, "PBEsol": 0.23, "RPBE": 0.27}}, "segregation_energy_eV_negative_if_bound": {"r²SCAN": -0.36, "PBEsol": -0.26, "RPBE": -0.27}, "easiest_top_over_the_lowest_state_in_the_perfect_crystal_eV": {"r²SCAN": -0.09, "PBEsol": -0.09, "RPBE": -0.05}, "easiest_direction_less_the_perfect_crystal_eV": {"r²SCAN": 0.07, "PBEsol": -0.01, "RPBE": 0.04}, "agreement": "In r²SCAN the activation energy is higher along the boundary. In PBEsol and RPBE the difference is within 0.05 eV of zero. They span 0.08 eV, or 114% of the largest.", "with_the_segregation_energy_counted": {"about": "That difference plus the segregation energy is the change in the activation energy of the flux of H, while it's dilute and in equilibrium with the perfect crystal. A strongly bound one soon fills its sites, and then gains less.", "easiest_direction_less_the_perfect_crystal_eV": {"r²SCAN": -0.3, "PBEsol": -0.27, "RPBE": -0.23}, "agreement": "The methods agree on the sign. In r²SCAN, PBEsol and RPBE that flux has a lower activation energy along the boundary. They span 0.07 eV, or 23% of the largest."}, "log10_rates": {"about": "The common logarithm of (kT/h) exp(−E/kT), per second, with that activation energy as E. The prefactor is assumed, and entropies and correlation are left out, so it may be off by a few powers of ten.", "at_100_C": {"easiest direction": {"r²SCAN": 9.1, "PBEsol": 10.6, "RPBE": 9.9, "spread": 1.5}, "perfect crystal": {"r²SCAN": 10.1, "PBEsol": 10.6, "RPBE": 10.5, "spread": 0.5}}, "at_400_C": {"easiest direction": {"r²SCAN": 11.1, "PBEsol": 11.9, "RPBE": 11.5, "spread": 0.8}, "perfect crystal": {"r²SCAN": 11.6, "PBEsol": 11.9, "RPBE": 11.8, "spread": 0.3}}}}, "structures": {"of": "H as an interstitial, at the boundary, relaxed in r²SCAN", "cell_A": [[7.9893, 6.3161, 0.0], [-7.9893, 6.3161, 0.0], [0.0, 0.0, 28.652]], "boundary_at_z_A": 14.33, "symbols": "Al Al Al Al Al Al Al Al Al Al Al Al Al Al Al Al Al Al Al Al Al Al Al Al Al Al Al Al Al Al Al Al Al Al Al Al Al Al Al Al Al Al Al Al Al Al Al Al Al Al Al Al Al Al Al Al Al Al Al Al Al Al Al Al Al Al Al Al Al Al Al Al Al Al Al Al Al Al Al Al Al Al Al Al Al Al Al Al Al Al Al Al Al Al Al Al Al Al Al Al Al Al Al Al Al Al Al Al Al Al Al Al Al Al Al Al Al Al Al Al Al Al Al Al Al Al Al Al Al Al Al Al Al Al Al Al Al Al Al Al Al Al Al Al Al Al Al Al Al Al Al Al Al Al Al Al Al Al Al Al Al Al Al Al Al Al Al Al Al Al Al Al Al Al Al Al H", "lowest_form_A": [[-1.0, 7.19, 0.0], [-3.0, 9.24, 0.0], [-3.0, 11.72, 1.29], [-1.0, 9.78, 1.79], [-1.0, 9.78, 26.86], [-3.0, 11.72, 27.37], [3.0, 0.87, 0.0], [1.0, 2.93, 0.0], [1.0, 5.41, 1.29], [3.0, 3.46, 1.79], [3.0, 3.46, 26.86], [1.0, 5.41, 27.37], [3.0, 7.19, 0.0], [1.0, 9.24, 0.0], [1.0, 11.72, 1.29], [3.0, 9.78, 1.79], [3.0, 9.78, 26.86], [1.0, 11.72, 27.37], [6.99, 7.19, 0.0], [4.99, 9.24, 0.0], [4.99, 11.72, 1.29], [6.99, 9.78, 1.79], [6.99, 9.78, 26.86], [4.99, 11.72, 27.37], [-3.0, 7.89, 2.38], [-1.0, 12.34, 3.04], [-2.99, 10.41, 3.72], [-1.0, 8.53, 4.3], [-2.99, 6.64, 4.94], [-0.99, 11.06, 5.57], [-2.99, 9.16, 6.21], [-0.99, 7.26, 6.83], [-2.99, 11.68, 7.48], [-0.99, 9.79, 8.1], [-2.98, 7.89, 8.72], [-0.99, 12.3, 9.38], [-2.98, 10.43, 10.01], [-0.98, 8.53, 10.59], [-2.97, 6.6, 11.23], [-0.98, 11.06, 11.96], [-2.99, 9.16, 12.47], [-1.01, 7.19, 13.03], [-2.99, 11.76, 14.35], [-1.08, 9.62, 14.32], [-1.0, 7.2, 15.62], [-3.0, 9.16, 16.18], [-1.0, 11.06, 16.69], [-2.98, 6.6, 17.41], [-0.99, 8.54, 18.06], [-2.99, 10.43, 18.65], [-1.0, 12.31, 19.27], [-2.99, 7.89, 19.93], [-1.0, 9.79, 20.55], [-2.99, 11.69, 21.18], [-1.0, 7.26, 21.82], [-3.0, 9.16, 22.44], [-1.0, 11.06, 23.08], [-2.99, 6.64, 23.71], [-1.0, 8.53, 24.36], [-2.99, 10.41, 24.93], [-1.0, 12.34, 25.62], [-3.0, 7.89, 26.28], [1.0, 1.57, 2.38], [3.0, 6.03, 3.04], [1.0, 4.09, 3.72], [3.0, 2.21, 4.3], [1.0, 0.32, 4.94], [3.0, 4.74, 5.57], [1.0, 2.84, 6.21], [3.0, 0.95, 6.83], [1.01, 5.37, 7.48], [3.0, 3.47, 8.1], [1.0, 1.57, 8.74], [3.0, 5.99, 9.37], [1.01, 4.1, 10.02], [3.01, 2.22, 10.57], [1.02, 0.29, 11.27], [3.0, 4.74, 11.94], [1.02, 2.85, 12.52], [3.07, 0.93, 13.01], [1.02, 5.43, 14.33], [3.04, 3.38, 14.32], [3.05, 0.93, 15.63], [1.01, 2.85, 16.13], [3.0, 4.75, 16.71], [1.01, 0.29, 17.38], [3.0, 2.22, 18.08], [1.0, 4.1, 18.63], [3.0, 5.99, 19.28], [1.0, 1.57, 19.91], [3.0, 3.47, 20.55], [1.0, 5.37, 21.18], [3.0, 0.94, 21.82], [1.0, 2.84, 22.44], [3.0, 4.74, 23.08], [1.0, 0.32, 23.71], [3.0, 2.21, 24.36], [1.0, 4.09, 24.93], [3.0, 6.02, 25.62], [1.0, 1.57, 26.28], [1.0, 7.89, 2.38], [3.0, 12.34, 3.04], [1.0, 10.41, 3.72], [3.0, 8.53, 4.3], [1.0, 6.64, 4.94], [3.0, 11.06, 5.57], [1.0, 9.16, 6.21], [3.0, 7.26, 6.84], [1.0, 11.68, 7.48], [3.0, 9.78, 8.1], [1.01, 7.88, 8.74], [3.01, 12.31, 9.36], [1.01, 10.42, 10.02], [3.0, 8.53, 10.6], [1.0, 6.6, 11.28], [3.01, 11.07, 11.93], [0.99, 9.15, 12.54], [3.0, 7.23, 13.04], [0.8, 11.58, 14.37], [2.99, 9.72, 14.32], [3.0, 7.23, 15.62], [0.98, 9.15, 16.12], [3.0, 11.07, 16.72], [1.0, 6.6, 17.37], [3.0, 8.54, 18.05], [1.0, 10.42, 18.63], [3.0, 12.31, 19.29], [1.0, 7.88, 19.91], [3.0, 9.79, 20.55], [1.0, 11.68, 21.17], [3.0, 7.26, 21.82], [1.0, 9.16, 22.44], [3.0, 11.06, 23.08], [1.0, 6.64, 23.71], [3.0, 8.52, 24.36], [1.0, 10.41, 24.93], [3.0, 12.34, 25.62], [1.0, 7.89, 26.28], [4.99, 7.89, 2.38], [6.99, 12.34, 3.04], [5.0, 10.41, 3.72], [6.99, 8.53, 4.3], [5.0, 6.64, 4.94], [7.0, 11.06, 5.57], [5.0, 9.16, 6.21], [7.0, 7.26, 6.84], [5.0, 11.68, 7.48], [7.0, 9.78, 8.1], [5.0, 7.88, 8.74], [7.0, 12.3, 9.36], [5.0, 10.41, 10.02], [7.0, 8.53, 10.6], [5.01, 6.6, 11.29], [7.0, 11.04, 11.93], [5.0, 9.17, 12.54], [7.0, 7.23, 13.04], [4.99, 11.77, 14.37], [7.01, 9.71, 14.32], [6.99, 7.24, 15.62], [4.99, 9.18, 16.12], [7.0, 11.05, 16.72], [5.0, 6.6, 17.36], [6.99, 8.54, 18.05], [5.0, 10.42, 18.63], [7.0, 12.3, 19.29], [5.0, 7.88, 19.91], [6.99, 9.79, 20.55], [5.0, 11.68, 21.18], [6.99, 7.26, 21.82], [5.0, 9.16, 22.44], [6.99, 11.06, 23.08], [5.0, 6.64, 23.71], [6.99, 8.52, 24.36], [5.0, 10.41, 24.93], [6.99, 12.34, 25.62], [4.99, 7.89, 26.28], [1.89, 0.37, 14.31]], "top_of_the_easiest_route_A": [[-1.0, 7.19, 0.0], [-3.0, 9.24, 0.0], [-3.0, 11.72, 1.29], [-1.0, 9.78, 1.79], [-1.0, 9.78, 26.86], [-3.0, 11.72, 27.37], [3.0, 0.87, 0.0], [1.0, 2.93, 0.0], [1.0, 5.41, 1.29], [3.0, 3.46, 1.79], [3.0, 3.46, 26.86], [1.0, 5.41, 27.37], [3.0, 7.19, 0.0], [1.0, 9.24, 0.0], [1.0, 11.72, 1.29], [3.0, 9.78, 1.79], [3.0, 9.78, 26.86], [1.0, 11.72, 27.37], [6.99, 7.19, 0.0], [4.99, 9.24, 0.0], [4.99, 11.72, 1.29], [6.99, 9.78, 1.79], [6.99, 9.78, 26.86], [4.99, 11.72, 27.37], [-2.99, 7.88, 2.38], [-1.0, 12.34, 3.04], [-2.99, 10.4, 3.72], [-0.99, 8.52, 4.3], [-2.99, 6.63, 4.94], [-0.99, 11.05, 5.57], [-2.99, 9.15, 6.21], [-0.99, 7.25, 6.83], [-2.98, 11.67, 7.47], [-0.98, 9.77, 8.1], [-2.98, 7.87, 8.73], [-0.99, 12.29, 9.37], [-2.98, 10.4, 10.01], [-0.98, 8.52, 10.6], [-2.97, 6.59, 11.28], [-0.98, 11.04, 11.93], [-2.98, 9.14, 12.51], [-0.96, 7.2, 13.05], [-2.94, 11.8, 14.53], [-0.99, 9.72, 14.32], [-1.01, 7.27, 15.63], [-2.99, 9.2, 16.13], [-0.98, 11.08, 16.71], [-2.99, 6.62, 17.38], [-0.99, 8.56, 18.06], [-2.98, 10.44, 18.64], [-0.98, 12.32, 19.28], [-2.98, 7.9, 19.91], [-0.99, 9.8, 20.55], [-2.98, 11.7, 21.17], [-0.99, 7.27, 21.82], [-2.99, 9.17, 22.44], [-1.0, 11.07, 23.08], [-2.99, 6.65, 23.71], [-1.0, 8.53, 24.36], [-2.99, 10.41, 24.93], [-1.0, 12.34, 25.62], [-2.99, 7.89, 26.28], [1.0, 1.57, 2.38], [3.0, 6.02, 3.04], [1.0, 4.09, 3.72], [3.0, 2.2, 4.29], [1.0, 0.31, 4.94], [3.0, 4.73, 5.57], [1.0, 2.83, 6.21], [3.01, 0.93, 6.83], [1.01, 5.35, 7.47], [3.01, 3.45, 8.1], [1.01, 1.55, 8.73], [3.01, 5.98, 9.35], [1.01, 4.08, 10.01], [3.01, 2.19, 10.58], [1.02, 0.27, 11.28], [3.02, 4.71, 11.89], [1.02, 2.82, 12.51], [3.02, 0.87, 13.03], [0.98, 5.48, 14.55], [3.02, 3.36, 14.31], [3.02, 0.91, 15.62], [1.03, 2.88, 16.13], [3.01, 4.76, 16.73], [1.02, 0.31, 17.38], [3.01, 2.24, 18.06], [1.01, 4.12, 18.64], [3.01, 6.01, 19.27], [1.01, 1.58, 19.91], [3.01, 3.48, 20.55], [1.01, 5.38, 21.17], [3.0, 0.96, 21.82], [1.01, 2.86, 22.44], [3.0, 4.75, 23.08], [1.0, 0.33, 23.71], [3.0, 2.22, 24.36], [1.0, 4.1, 24.93], [3.0, 6.03, 25.62], [1.0, 1.57, 26.28], [1.0, 7.88, 2.38], [3.0, 12.34, 3.04], [1.0, 10.4, 3.72], [3.0, 8.52, 4.3], [1.0, 6.63, 4.94], [3.0, 11.05, 5.57], [1.01, 9.15, 6.21], [3.01, 7.25, 6.83], [1.01, 11.67, 7.48], [3.01, 9.77, 8.1], [1.01, 7.87, 8.74], [3.01, 12.29, 9.37], [1.01, 10.4, 10.02], [3.01, 8.52, 10.6], [1.03, 6.59, 11.28], [3.02, 11.05, 11.93], [1.02, 9.16, 12.52], [3.02, 7.2, 13.04], [1.01, 11.75, 14.35], [3.02, 9.72, 14.32], [3.02, 7.28, 15.63], [1.01, 9.2, 16.12], [3.01, 11.08, 16.71], [1.0, 6.63, 17.38], [3.01, 8.55, 18.06], [1.02, 10.44, 18.63], [3.01, 12.32, 19.28], [1.01, 7.9, 19.91], [3.01, 9.8, 20.55], [1.01, 11.7, 21.18], [3.0, 7.27, 21.82], [1.0, 9.17, 22.44], [3.0, 11.07, 23.08], [1.0, 6.65, 23.71], [3.0, 8.53, 24.36], [1.0, 10.41, 24.93], [3.0, 12.34, 25.62], [1.0, 7.89, 26.28], [5.0, 7.88, 2.38], [6.99, 12.34, 3.04], [5.0, 10.4, 3.72], [6.99, 8.52, 4.3], [5.0, 6.63, 4.94], [7.0, 11.05, 5.57], [5.0, 9.15, 6.21], [7.0, 7.25, 6.83], [5.0, 11.67, 7.48], [7.0, 9.77, 8.1], [5.01, 7.87, 8.74], [7.01, 12.29, 9.37], [5.01, 10.4, 10.02], [7.0, 8.51, 10.6], [5.0, 6.58, 11.28], [7.01, 11.04, 11.94], [5.01, 9.16, 12.53], [7.0, 7.2, 13.05], [5.03, 11.75, 14.34], [7.03, 9.71, 14.32], [7.04, 7.27, 15.62], [5.02, 9.2, 16.12], [7.0, 11.08, 16.71], [5.02, 6.63, 17.37], [7.01, 8.56, 18.06], [5.0, 10.44, 18.63], [7.0, 12.32, 19.28], [5.01, 7.9, 19.91], [7.0, 9.8, 20.55], [5.0, 11.7, 21.17], [7.0, 7.27, 21.82], [5.0, 9.17, 22.44], [7.0, 11.07, 23.08], [5.0, 6.65, 23.71], [7.0, 8.53, 24.36], [5.0, 10.41, 24.93], [6.99, 12.34, 25.62], [4.99, 7.89, 26.28], [3.0, 5.14, 13.77]]}, "run_times": ["search for forms and paths on the learned potential PET-MAD, 18 runs (108 to 177 atoms): 2 to 805 s each on 8 vCPUs (AMD EPYC, AMD EPYC 9755, Intel Xeon).", "search for forms and paths on the learned potential PET-MAD, 2 runs (176 to 177 atoms): 25 to 6,711 s each on 16 vCPUs (AMD EPYC 9755, Intel Xeon).", "force constants on the learned potential PET-MAD, from which DFT's optimiser starts, 10 runs (176 to 177 atoms): 52 to 189 s each on 8 vCPUs (AMD EPYC, AMD EPYC 9755, Intel Xeon).", "r²SCAN relaxations of forms, paths and saddles in the DFT code, 14 runs (176 to 177 atoms): 9 to 205 s each on one H100.", "r²SCAN single point, with a search for lower electronic states, in the DFT code, 16 runs (176 to 177 atoms): 21 to 28 s each on one H100.", "PBEsol stresses of the perfect crystal, for its lattice, in the DFT code (1 atoms): 4 s on 16 vCPUs (AMD EPYC).", "PBEsol single point, with a search for lower electronic states, in the DFT code, 8 runs (176 to 177 atoms): 17 to 22 s each on one H100.", "RPBE stresses of the perfect crystal, for its lattice, in the DFT code (1 atoms): 4 s on 16 vCPUs (AMD EPYC).", "RPBE single point, with a search for lower electronic states, in the DFT code, 8 runs (176 to 177 atoms): 17 to 21 s each on one H100.", "r²SCAN relaxations of forms, paths and saddles in the DFT code, 4 runs (108 to 109 atoms): 53 to 282 s each on 8 vCPUs (AMD EPYC).", "r²SCAN single point, with a search for lower electronic states, in the DFT code (108 atoms): 115 s on 16 vCPUs (AMD EPYC).", "PBEsol single point, with a search for lower electronic states, in the DFT code (108 atoms): 13 s on one H200.", "RPBE single point, with a search for lower electronic states, in the DFT code (108 atoms): 16 s on one H200.", "r²SCAN single point, with a search for lower electronic states, in the DFT code, 3 runs (108 to 109 atoms): 123 to 138 s each on 8 vCPUs (AMD EPYC).", "PBEsol single point, with a search for lower electronic states, in the DFT code, 3 runs (108 to 109 atoms): 55 to 62 s each on 8 vCPUs (AMD EPYC).", "RPBE single point, with a search for lower electronic states, in the DFT code, 3 runs (108 to 109 atoms): 65 to 79 s each on 8 vCPUs (AMD EPYC)."]}